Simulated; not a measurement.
{"material": "amorphous Si₇₃Al₂₇ oxynitride with 20% N", "family": "silicate, aluminate and oxynitride glasses", "design": {"Al": 27, "Mg": 0, "Sr": 0, "La": 0, "Y": 0, "Sc": 0, "Ta": 0, "Ti": 0, "nitrogen": 20}, "nominal_atomic_percent": {"Si": 27.08, "Al": 10.02, "O": 50.32, "N": 12.58}, "method": "One small cell of this glass, which a learned potential quenched from the melt. r²SCAN in the DFT code relaxed the atoms without spin, in a cell whose volume the potential had set, and HSE06 was run on the result. A gap lies between a cell's highest filled and lowest empty levels at Γ, so tail and defect states count. The formation energy is from the elements' crystals and O₂ and N₂ molecules, with no correction. The quench is many orders of magnitude faster than any real melt's, and the glass has no hydrogen or pores, so a deposited film may be denser or lighter. This composition may crystallise, unmix or lose nitrogen when it is really melted.", "check_against_measurements": "None of these values has been checked against measurements.", "atoms_in_the_cell": {"Al": 8, "N": 10, "O": 41, "Si": 22}, "shows_crystalline_order": false, "formation_energy_ev_per_atom": -2.528, "r2scan_gap_ev": 4.445, "hse06_gap_ev": 5.451, "relaxation": {"converged": true, "steps": 6, "energy_change_ev": -0.09, "largest_force_left_ev_per_angstrom": 0.021}, "structure_from_the_learned_potential": {"cubic_cell_side_angstrom": 10.211, "positions_angstrom": {"Al": [[8.615, 5.709, 7.295], [4.773, 3.985, 4.437], [5.269, 6.106, 2.674], [9.746, 5.137, 2.584], [3.951, 8.924, 9.957], [0.53, 2.238, 6.703], [8.454, 7.28, 9.335], [3.499, 7.326, 7.27]], "N": [[2.133, 1.358, 6.885], [1.661, 6.663, 7.35], [8.172, 9.192, 3.0], [7.076, 7.824, 5.223], [6.862, 1.137, 1.817], [1.855, 2.699, 2.896], [3.688, 5.025, 3.15], [3.491, 3.028, 8.555], [8.909, 2.077, 7.002], [8.964, 7.6, 7.548]], "O": [[5.43, 9.759, 0.098], [0.805, 3.396, 9.189], [1.368, 5.483, 2.534], [8.779, 6.543, 2.708], [4.039, 3.406, 5.883], [5.485, 2.312, 10.183], [7.082, 5.491, 6.617], [10.084, 8.003, 5.47], [0.102, 1.662, 4.966], [9.753, 4.361, 1.068], [2.158, 1.616, 0.473], [5.895, 5.416, 4.289], [4.147, 1.213, 2.17], [0.487, 8.244, 2.292], [6.286, 2.658, 7.776], [5.516, 2.658, 3.709], [4.692, 6.595, 6.24], [5.296, 6.009, 0.973], [4.229, 7.303, 9.007], [8.893, 8.103, 0.525], [5.359, 4.811, 8.946], [2.915, 8.433, 1.045], [8.426, 9.928, 6.013], [7.906, 1.447, 4.212], [2.755, 4.108, 0.672], [9.71, 3.817, 3.686], [3.063, 9.976, 8.94], [5.69, 7.73, 2.965], [6.794, 6.976, 9.2], [1.915, 5.572, 5.021], [7.468, 0.831, 9.234], [0.886, 9.342, 7.585], [1.971, 0.022, 2.738], [9.839, 5.095, 6.297], [2.675, 7.696, 3.514], [3.267, 8.931, 6.623], [5.77, 10.126, 3.931], [9.679, 1.358, 2.421], [8.381, 3.201, 9.335], [1.607, 3.729, 6.708], [9.209, 5.561, 9.018]], "Si": [[9.111, 8.024, 2.117], [7.768, 2.133, 8.279], [2.447, 6.14, 3.668], [5.554, 1.252, 2.974], [0.213, 2.414, 3.442], [2.021, 8.666, 2.332], [6.639, 8.726, 3.759], [0.47, 7.884, 7.044], [8.731, 1.211, 5.556], [3.031, 2.787, 6.943], [2.444, 4.179, 2.239], [2.561, 1.335, 2.04], [8.525, 8.332, 5.986], [5.441, 6.263, 9.62], [6.305, 0.883, 0.203], [2.414, 10.003, 7.484], [8.213, 0.699, 2.749], [6.176, 6.38, 5.652], [5.179, 3.216, 8.867], [9.617, 4.115, 9.744], [1.193, 5.318, 6.412], [2.303, 2.97, 9.791]]}}, "structure_relaxed_by_dft": {"cubic_cell_side_angstrom": 10.211, "positions_angstrom": {"Al": [[8.596, 5.731, 7.345], [4.775, 3.985, 4.454], [5.254, 6.12, 2.67], [9.719, 5.128, 2.595], [3.974, 8.941, 9.941], [0.539, 2.222, 6.674], [8.444, 7.345, 9.352], [3.516, 7.34, 7.256]], "N": [[2.145, 1.35, 6.852], [1.673, 6.686, 7.334], [8.164, 9.2, 3.018], [7.065, 7.805, 5.221], [6.856, 1.142, 1.821], [1.853, 2.685, 2.878], [3.679, 5.021, 3.177], [3.501, 3.007, 8.554], [8.922, 2.045, 6.994], [8.965, 7.621, 7.552]], "O": [[5.466, 9.745, 0.087], [0.83, 3.435, 9.227], [1.359, 5.461, 2.538], [8.787, 6.554, 2.71], [4.049, 3.421, 5.908], [5.487, 2.299, 10.163], [7.082, 5.482, 6.63], [10.076, 8.002, 5.465], [0.095, 1.631, 4.956], [9.71, 4.333, 1.088], [2.174, 1.61, 0.469], [5.917, 5.4, 4.277], [4.153, 1.172, 2.147], [0.496, 8.228, 2.255], [6.306, 2.656, 7.769], [5.48, 2.643, 3.713], [4.679, 6.558, 6.22], [5.27, 5.998, 0.975], [4.248, 7.317, 8.996], [8.847, 8.168, 0.548], [5.358, 4.802, 8.932], [2.945, 8.45, 1.041], [8.401, 9.917, 6.002], [7.893, 1.473, 4.209], [2.787, 4.097, 0.692], [9.718, 3.806, 3.702], [3.094, 9.987, 8.912], [5.679, 7.741, 2.957], [6.807, 6.939, 9.203], [1.847, 5.563, 5.012], [7.502, 0.856, 9.256], [0.896, 9.346, 7.579], [1.961, 0.015, 2.741], [9.822, 5.086, 6.36], [2.656, 7.687, 3.509], [3.279, 8.929, 6.597], [5.763, 10.125, 3.945], [9.669, 1.36, 2.411], [8.4, 3.257, 9.276], [1.604, 3.732, 6.719], [9.229, 5.606, 9.056]], "Si": [[9.106, 8.037, 2.13], [7.789, 2.138, 8.28], [2.423, 6.134, 3.68], [5.551, 1.237, 2.979], [0.214, 2.406, 3.432], [2.029, 8.664, 2.313], [6.623, 8.727, 3.772], [0.47, 7.892, 7.036], [8.722, 1.195, 5.547], [3.025, 2.791, 6.942], [2.445, 4.179, 2.251], [2.567, 1.319, 2.029], [8.516, 8.317, 5.979], [5.433, 6.259, 9.619], [6.314, 0.883, 0.202], [2.43, 9.992, 7.466], [8.2, 0.706, 2.754], [6.176, 6.36, 5.65], [5.195, 3.209, 8.86], [9.632, 4.154, 9.75], [1.176, 5.329, 6.442], [2.32, 2.972, 9.799]]}}, "run_times": ["a learned potential's quench at 7 K/ps in LAMMPS, 4 melts to a run, 4 runs (399 atoms): 3,354 to 4,564 s each on 4 vCPUs (AMD EPYC, Intel Xeon).", "a learned potential's quench of 6 small cells in LAMMPS (81 atoms): 190 s on 4 vCPUs (Intel Xeon).", "r²SCAN relaxation, 6 runs (78 to 81 atoms): 18 to 36 s each on 16 vCPUs (AMD EPYC, Intel Xeon).", "r²SCAN single point, 6 runs (78 to 81 atoms): 6 to 14 s each on 16 vCPUs (AMD EPYC, Intel Xeon).", "HSE06 single point, 6 runs (78 to 81 atoms): 15 to 30 s each on 16 vCPUs (AMD EPYC, Intel Xeon)."]}